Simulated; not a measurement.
{"formula": "Ba8Ga10O5(BO3)12", "space_group": "P-1", "property": "effective masses", "method": {"name": "r²SCAN without spin–orbit coupling or phonons, as the bare bands' conductivity masses, averaged over each edge's carriers at 300 K", "program": "The DFT code and BoltzTraP2 26.3.1", "known_error": "We have no test on bands as narrow as its holes', whose masses depend strongly on the functional, and whose real carriers often hop as small polarons, while in our tests the electrons' masses of 12 semiconductors were 8% off HSE06's."}, "notes": ["A carrier's mass is the harmonic mean over directions.", "The distance to the next band is the least at one k-point, among the states within 0.1 eV of the edge.", "A density-of-states mass gives the effective density of states at 300 K, and can lie under the conductivity mass where a band isn't parabolic.", "Values are capped at 50 mₑ. A heavier mass is only rough, and the interpolation's noise can make it far too light.", "Coordinates of k are in the reciprocal axes of the conventional cell.", "The remaining notes are on the crystal's structure and ground state.", "The gap in r²SCAN is typically 20 to 30% too narrow, by our tests."], "structure": {"cell": {"a": 9.346, "b": 9.89, "c": 11.21, "alpha": 76.39, "beta": 73.41, "gamma": 77.91}, "sites": [["Ba", "2i", 0.2746, 0.4569, 0.8537], ["Ba", "2i", 0.2942, 0.0748, 0.4475], ["Ba", "2i", 0.2963, 0.557, 0.4406], ["Ba", "2i", 0.301, 0.9243, 0.8475], ["Ga", "2i", 0.0494, 0.1652, 0.0102], ["Ga", "2i", 0.0791, 0.2884, 0.7049], ["Ga", "2i", 0.0828, 0.7845, 0.6982], ["Ga", "2i", 0.373, 0.8658, 0.2046], ["Ga", "2i", 0.3955, 0.3678, 0.1858], ["B", "2i", 0.0627, 0.9284, 0.3346], ["B", "2i", 0.0673, 0.4298, 0.3396], ["B", "2i", 0.3198, 0.1519, 0.0939], ["B", "2i", 0.3835, 0.6593, 0.0615], ["B", "2i", 0.4004, 0.2142, 0.6541], ["B", "2i", 0.4023, 0.7167, 0.6439], ["O", "1a", 0, 0, 0], ["O", "2i", 0.0458, 0.5656, 0.3617], ["O", "2i", 0.0517, 0.0643, 0.3509], ["O", "2i", 0.0609, 0.6211, 0.6593], ["O", "2i", 0.0631, 0.1179, 0.672], ["O", "2i", 0.0681, 0.2977, 0.8661], ["O", "2i", 0.0856, 0.7533, 0.8641], ["O", "2i", 0.199, 0.8418, 0.3327], ["O", "2i", 0.2075, 0.3523, 0.3274], ["O", "2i", 0.2472, 0.1057, 0.0247], ["O", "2i", 0.2791, 0.312, 0.6223], ["O", "2i", 0.2799, 0.8196, 0.6206], ["O", "2i", 0.3169, 0.2931, 0.0843], ["O", "2i", 0.3685, 0.8001, 0.0683], ["O", "2i", 0.3824, 0.5609, 0.1714], ["O", "2i", 0.3978, 0.0529, 0.173], ["O", "2i", 0.3993, 0.6303, 0.9448], ["O", "2i", 0.4186, 0.5854, 0.6234], ["O", "2i", 0.4367, 0.0868, 0.6222], ["O", "2i", 0.4774, 0.2544, 0.7272], ["O", "2i", 0.4995, 0.2446, 0.3017]], "relaxed_in": "r²SCAN", "starting_structure": "a guess, made by putting other elements into another crystal's structure, and relaxing or resizing it with learned potentials"}, "values": {"electron_mass_mₑ": 0.54, "electron_masses_by_direction_mₑ": {"at 19° from the normal to the ac plane": 0.52, "at 21° from [10−1]": 0.55, "at 9° from [101]": 0.56}, "electron_density_of_states_mass_mₑ": 0.53, "effective_density_of_conduction_states_at_300_K_per_cm3": 9.8e+18, "conduction_bottom_at": "Γ", "distance_to_the_next_conduction_band_eV": 1.29, "hole_mass_mₑ": 24, "hole_masses_by_direction_mₑ": {"at 9° from [110]": 15, "at 13° from [1−10]": 23, "at 6° from the normal to the ab plane": "over 50"}, "hole_density_of_states_mass_mₑ": 14, "effective_density_of_valence_states_at_300_K_per_cm3": 1.3e+21, "valence_top_at": "zone-boundary point k = (0.5, 0.5, 0)", "distance_to_the_next_valence_band_eV": 0.0}, "ground_state": {"method": "r²SCAN", "program": "dft", "energy_above_hull_meV_per_atom": 0, "magnetic_order": "none"}, "notes_on_the_results": {"notes": ["Holes, whose edge lies at the zone-boundary point k = (0.5, 0.5, 0): 15.2 mₑ at 9° from [110], 23.1 at 13° from [1−10] and 67 at 6° from the normal to the ab plane, with a harmonic mean of 24.2. Their density-of-states mass, with all bands and valleys, is 13.7 mₑ. At the edge's own wavevector, the next band lies 0.02 eV lower. Among the states within 0.1 eV of the edge, that vertical distance falls to zero."]}, "run_times": {"this_property": ["r²SCAN single point with band energies, 6 runs (71 atoms, 12 k-points): from 9 s (bands at 1 k-point) to 5.2 min (bands at 320 k-points) on 16 vCPUs, summing to 17 min.", "BoltzTraP2, band interpolation and Boltzmann transport (71 atoms, 11 bands, 441 irreducible k-points): 4 s on 4 vCPUs (AMD EPYC).", "Together these used 4.5 vCPU-hours."]}}